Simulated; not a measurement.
{"property": "ideal tensile strength", "host": "SiC", "host_structure": "6H", "load": "tension along [2 -1 -1 0]", "series": ["Ideal strengths of 6H-SiC", "The ideal strength of 6H crystals in tension along [2 -1 -1 0]"], "definition": "The crystal is stretched along [2 -1 -1 0], which is z, with its atoms and the other five stresses relaxed. The x axis is along [0 0 0 1]. The ideal strength is the first peak of the true stress against the engineering strain, along a path that keeps the cell's periodicity and the symmetry that the load leaves. It is an upper bound for a crystal with no defects, and real ones usually fail far below it.", "method": "r²SCAN, PBEsol and RPBE each relaxed the crystal and followed its own path, in VASP 6.6.1 (a patched build), in a cell of 12 atoms with 1,024 k-points and Gaussian smearing of 0.1 eV. All values are from plane waves to 600 eV and the PAW datasets Si and C_GW_new. Stresses were corrected for the basis's Pulay stress. An optimiser of ours relaxed whatever the load's symmetry leaves free, until what was left should change the stress by about 1% or 0.02 GPa, though a point, even the peak, can be some 6% high where the crystal is about to give way. The highest point was then nudged, within that symmetry, and relaxed again more tightly. A fall of under 2% or 0.03 GPa isn't counted as a peak. The peak is the highest calculated point, so its strain can be off by half a step, and its stress can be about 2% low. HSE06 is a single point at r²SCAN's peak, on 25 k-points. Its stress is the slope of its energy along that path, with r²SCAN's change to the finer mesh added, so it only estimates its own peak. The runs had no spin, and at the highest stress a start from parallel moments found no lower state. r²SCAN's path was tested near its highest stress, and further back if it was unstable there. The test took the phonons by finite displacements (Phonopy), at the 2 wavevectors of a supercell of 24 atoms with 168 k-points, and long waves in every direction from the elastic constants under that stress. It misses instabilities at other wavevectors, and any that has healed by that strain. Wavevectors are in the conventional cell's reciprocal vectors. Gaps are those on the k-mesh. There is no spin–orbit coupling, zero-point motion or temperature.", "known_errors": "On the cases calculated so far, the main method missed its check against published measurements, most of them taken from abstracts or at second hand: the limit in tension should be at least the strength of the best whiskers, nanowires and sheets, and was 2.4 times that at the median of 31 axes. But it was over 10% below in 5, mostly fcc metals along [1 1 0], whose measurements are themselves doubtful. Over all, the order was right in 84% of the pairs whose measurements differ by over 30%. In a sample of cases, a finer k-mesh with less smearing moved most peaks by under 1%, but several metals' by up to 7%. Where a curve pauses, the mesh can also decide whether that pause counts as the first peak, and so change the value severalfold. Single points in a second code, our DFT code, on the same structures gave most peak stresses within 2%, and all over 1 GPa within 6%. Where PBEsol's peak was estimated in the same way as HSE06's, as a test, it missed that functional's own by 1% at the median, but by over 10% in a few cases.", "peak_stress_GPa": {"r2SCAN": 59.0, "PBEsol": 55.0, "RPBE": 52.6, "HSE06": 60.6}, "agreement": "The methods span 8 GPa, or 14% of their mean size.", "strain_at_the_peak_percent": {"r2SCAN": 30.0, "PBEsol": 30.0, "RPBE": 27.5}, "how_the_path_ends": {"r2SCAN, PBEsol and RPBE": "The stress passes through a smooth peak."}, "earlier_instability": "In r²SCAN no tested phonon or long wave is clearly unstable at a strain of 22.5%, where the stress is 97% of its highest.", "peak_stress_over_modulus_under_this_load_r2SCAN": 0.118, "unstrained_crystal": {"space_group": "P6_3mc (186)", "conventional_cell_to_which_the_indices_refer": {"r2SCAN": {"a_ang": 3.077, "c_ang": 15.102, "gamma": 120.0}, "PBEsol": {"a_ang": 3.081, "c_ang": 15.115, "gamma": 120.0}, "RPBE": {"a_ang": 3.108, "c_ang": 15.252, "gamma": 120.0}}, "modulus_under_this_load_from_the_elastic_constants_r2SCAN_GPa": 499, "the_same_from_a_parabola_through_the_path's_first_three_points_r2SCAN_GPa": 497, "structure_r2SCAN": {"cell_ang": [[0.0, 0.0, 3.077], [0.0, -2.665, -1.539], [15.102, 0.0, 0.0]], "atoms_ang": ["Si -0.001 0.000 0.000", "Si 7.550 0.000 0.000", "Si 2.518 -1.777 0.000", "Si 10.068 -0.888 1.539", "Si 5.032 -0.888 1.539", "Si 12.583 -1.777 0.000", "C 1.893 0.000 0.000", "C 9.443 0.000 0.000", "C 4.405 -1.777 0.000", "C 11.956 -0.888 1.539", "C 6.919 -0.888 1.539", "C 14.470 -1.777 0.000"]}}, "path_r2SCAN": {"columns": ["strain_percent", "stress_GPa", "energy_meV_per_atom", "volume_change_percent", "strain_along_x_percent", "strain_along_y_percent", "the_Si–C_bond_that_stretches_most_ang", "gap_eV"], "rows": ["0.0 | 0.0 | 0.0 | 0.0 | 0.0 | 0.0 | 1.886 | 2.4", "1.0 | 4.85 | 1.6 | 0.7 | -0.1 | -0.2 | 1.894 | 2.29", "2.5 | 11.7 | 9.5 | 1.8 | -0.2 | -0.5 | 1.907 | 2.13", "5.0 | 21.8 | 36.4 | 3.5 | -0.4 | -1.0 | 1.93 | 1.78", "7.5 | 30.5 | 77.8 | 5.2 | -0.6 | -1.5 | 1.955 | 1.39", "10.0 | 37.8 | 131.6 | 6.8 | -0.8 | -2.1 | 1.981 | 1.02", "12.5 | 43.8 | 195.3 | 8.4 | -1.0 | -2.7 | 2.008 | 0.69", "15.0 | 48.7 | 266.9 | 9.8 | -1.3 | -3.3 | 2.036 | 0.4", "17.5 | 52.5 | 344.6 | 11.3 | -1.5 | -3.8 | 2.065 | 0.15", "20.0 | 55.4 | 426.7 | 12.7 | -1.8 | -4.4 | 2.095 | 0.0", "22.5 | 57.4 | 511.6 | 13.9 | -2.1 | -5.0 | 2.124 | 0.0", "25.0 | 58.4 | 597.9 | 14.9 | -2.5 | -5.7 | 2.152 | 0.0", "27.5 | 58.9 | 684.4 | 15.7 | -2.9 | -6.5 | 2.18 | 0.0", "30.0 | 59.0 | 770.0 | 16.6 | -3.3 | -7.3 | 2.208 | 0.0", "32.5 | 58.6 | 854.4 | 17.1 | -3.8 | -8.2 | 2.234 | 0.0", "35.0 | 58.0 | 936.9 | 17.6 | -4.2 | -9.0 | 2.261 | 0.0", "37.5 | 57.0 | 1017.2 | 18.2 | -4.6 | -9.9 | 2.29 | 0.0"]}, "tests_of_stability_r2SCAN": {"columns": ["strain_percent", "lowest_phonon", "stiffness_of_the_softest_long_wave_GPa"], "rows": ["22.5 | 2.12 THz at q = (0, 0, 0.5) | 37.6"]}, "path_PBEsol_strain_percent_and_stress_GPa": "0.0 0.0; 1.0 4.51; 2.5 10.8; 5.0 20.3; 7.5 28.5; 10.0 35.4; 12.5 41.1; 15.0 45.7; 17.5 49.3; 20.0 51.8; 22.5 53.4; 25.0 54.3; 27.5 54.9; 30.0 55.0; 32.5 54.6", "path_RPBE_strain_percent_and_stress_GPa": "0.0 0.0; 1.0 4.38; 2.5 10.5; 5.0 19.7; 7.5 27.5; 10.0 34.0; 12.5 39.5; 15.0 43.9; 17.5 47.2; 20.0 49.7; 22.5 51.3; 25.0 52.2; 27.5 52.6; 30.0 52.5; 32.5 52.2; 35.0 51.5; 37.5 50.4", "at_the_highest_stress_r2SCAN": {"space_group": "Cmc2_1 (36)", "stresses_xx_yy_zz_yz_xz_xy_GPa_tension_positive": [0.03, 0.01, 59.0, 0.0, 0.0, 0.0], "bonds_in_the_cell_with_their_lengths_unstrained_and_here_ang": ["8 Si–C: 1.88 to 2.20", "4 Si–C: 1.89 to 2.21", "2 Si–C: 1.89 to 1.87", "2 Si–C: 1.88 to 1.86", "2 Si–C: 1.88 to 1.85", "6 Si–C: 1.89 to 1.85"], "structure": {"cell_ang": [[0.0, 0.0, 4.001], [0.0, -2.472, -2.0], [14.605, 0.0, 0.0]], "atoms_ang": ["Si -0.016 0.314 0.000", "Si 7.287 -0.314 0.000", "Si 2.436 -1.320 0.000", "Si 9.739 -1.152 2.000", "Si 4.850 -0.815 2.000", "Si 12.153 -1.656 0.000", "C 1.851 0.445 0.000", "C 9.154 -0.445 0.000", "C 4.274 -1.530 0.000", "C 11.576 -0.942 2.000", "C 6.688 -1.032 2.000", "C 13.990 -1.440 0.000"]}}, "gaps_there_on_HSE06's_mesh_eV": {"HSE06": 0.0, "r2SCAN": 0.0}, "run_times": ["r²SCAN relaxation of the crystal, in VASP (12 atoms): 296 s on 32 vCPUs (Intel Xeon).", "r²SCAN relaxations along the path, in VASP, 2 runs (12 atoms): 1,066 to 1,370 s each on 32 vCPUs (AMD EPYC, Intel Xeon).", "r²SCAN single point at the peak, and a trial of moments, in VASP (12 atoms): 491 s on 32 vCPUs (AMD EPYC).", "HSE06 single point at the peak, in VASP (12 atoms): 86 s on 32 vCPUs (Intel Xeon).", "r²SCAN single point at the peak, in VASP (12 atoms): 24 s on 32 vCPUs (Intel Xeon).", "r²SCAN phonons and stiffness of the unstrained crystal, in VASP (36 atoms): 3,722 s on 32 vCPUs (AMD EPYC).", "r²SCAN phonons and stiffness of the strained crystal, in VASP (24 atoms): 6,323 s on 32 vCPUs (AMD EPYC).", "PBEsol relaxation of the crystal, in VASP (12 atoms): 91 s on 32 vCPUs (AMD EPYC).", "PBEsol relaxations along the path, in VASP (12 atoms): 1,353 s on 32 vCPUs (Intel Xeon).", "RPBE relaxation of the crystal, in VASP (12 atoms): 115 s on 32 vCPUs (Intel Xeon).", "RPBE relaxations along the path, in VASP (12 atoms): 1,178 s on 32 vCPUs (AMD EPYC)."]}